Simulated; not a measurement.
{"title": "Diffusion of Mg through hexagonal MoC, as an interstitial", "series": ["Guests in hexagonal MoC, between the sites", "Mg in conducting carbides, between the sites"], "method": "Plane-wave PAW DFT in our DFT code, in a neutral periodic cell of the ideal crystal, of fixed size, at 0 K, with no zero-point energy or spin–orbit coupling. The learned potential PET-OMat-S 1.0 proposed starting structures, and gives none of the values. r²SCAN relaxed them with quicker settings: a 2×2×2 k-mesh, a smearing of 0.2 eV, coarser grids, larger cores for a host's late metals, and plane waves that fade out around 390 eV. r²SCAN's energies are single points at those structures, on a 6×6×6 mesh (interpolated from a coarser one) with that cutoff at 450 eV and a search for lower electronic and magnetic states, and are extrapolated from a smearing of 0.1 eV to none. PBEsol, RPBE and optB86b-vdW gave single points on the coarse mesh, with spin only where r²SCAN has moments and with those structures stretched to each one's own lattice, and take r²SCAN's correction for the mesh.", "search": "The potential found 10 forms and tried 73 paths between them. r²SCAN then made 14 relaxations, screened the saddles that could matter by single points, and made 6 climbing-image elastic bands, from bent starts. No saddle's vibrations were calculated. The search lets the guest push out a host atom that stays near, but adds no other defect to the ideal crystal. This is diffusion through the perfect lattice, while in a real film grain boundaries are often much faster.", "definitions": "The migration barrier is the highest saddle of the lowest path found on which the guest can travel without end, over the defect's lowest form. The highest saddle over the guest's own element is the solution energy plus the barrier. The guest comes from hexagonal close-packed Mg. The host's formation energy takes its carbon from diamond. A relaxation volume is by how much the defect would swell the crystal at a fixed shape (which the bulk modulus also assumes), and directions are on the conventional cell's three axes.", "known_errors": "Interstitials' barriers in compounds haven't been checked against measurements. In tests, a final mesh 1.6 times as dense moved 9 barriers by 0.01 eV on average (0.4% of their size, and 0.03 eV at most), and 21 vacancies' formation energies by 0.03 eV on average (1.4% of their size, and 0.13 eV at most). Cells of twice the size moved 14 barriers by 0.09 eV on average (3.0% of their size, and 0.39 eV at most), and 12 vacancies' formation energies by 0.07 eV on average (2.3% of their size, and 0.29 eV at most). VASP in our DFT code's place moved 7 barriers by 0.01 eV on average (0.3% of their size, and 0.02 eV at most), and 4 vacancies' formation energies by 0.01 eV on average (0.3% of their size, and 0.02 eV at most). The search can miss a lower path or form. Of 53 routes that a test searched again, twice as hard and with other potentials, 4 ended with a saddle or a resting form over 0.1 eV lower, and 2 with one that much higher, by up to 23% of the barrier. ", "host": {"name": "hexagonal MoC", "structure": "WC type", "space_group": "P-6m2 (187)", "r²SCAN lattice constants, Å": [2.912, 2.912, 2.817], "r²SCAN bulk modulus, GPa": 365, "supercell": "128 sites, at least 11.27 Å from their images", "formation energy, eV per atom": {"r²SCAN": -0.21, "PBEsol": -0.23, "RPBE": -0.18, "optB86b-vdW": -0.23}, "r²SCAN mean Bader charges, e": {"Mo": 1.34, "C": -1.34}, "r²SCAN chemical potentials, in eV from the pure elements'": {"Mo-rich": {"Mo": 0.0, "C": -0.43}, "C-rich": {"Mo": -0.43, "C": 0.0}}}, "values": {"migration barrier, eV": {"r²SCAN": 1.78, "PBEsol": 1.26, "RPBE": 1.33, "optB86b-vdW": 1.48}, "solution energy, eV": {"r²SCAN": 7.93, "PBEsol": 8.14, "RPBE": 8.04, "optB86b-vdW": 7.87}, "highest saddle over the guest's own element, eV": {"r²SCAN": 9.71, "PBEsol": 9.4, "RPBE": 9.37, "optB86b-vdW": 9.35}, "directions": "That barrier is for travel within the (0 0 1) plane or any equivalent.", "migration barrier in all three dimensions (an upper bound), eV": {"r²SCAN": 3.68, "PBEsol": 3.77, "RPBE": 3.45, "optB86b-vdW": 3.68}, "agreement": "r²SCAN, PBEsol, RPBE and optB86b-vdW put the migration barrier from 1.26 to 1.78 eV, a spread of 29% of r²SCAN's value."}, "rates": {"about": "Each is log₁₀ of a rate in s⁻¹, as ν exp(−E/kT) with that functional's energy. ν is 3.8 THz, the frequency in a sine-shaped well of the limiting hop's r²SCAN height, length and mass. That leaves out the entropy and the number of equivalent hops, which can add two or more decades, and an error of 0.1 eV is 0.75 decades at 400 °C.", "one interstitial's passages over the highest saddle": {"100 °C": {"r²SCAN": -11.5, "PBEsol": -4.5, "RPBE": -5.4, "optB86b-vdW": -7.4}, "400 °C": {"r²SCAN": -0.8, "PBEsol": 3.1, "RPBE": 2.6, "optB86b-vdW": 1.5}, "800 °C": {"r²SCAN": 4.2, "PBEsol": 6.6, "RPBE": 6.3, "optB86b-vdW": 5.6}}}, "the lowest form, in r²SCAN": {"form": "The guest lies off the sites, 1.68 Å from the nearest.", "guest's nearest atoms' distances, Å": {"C": [1.88, 1.88, 1.88], "Mo": [2.32, 2.32, 2.32, 2.32, 2.32, 2.33]}, "guest's Bader charge, e": 1.53, "guest's Bader volume, Å³": 3.4, "guest's moment, μB": 0.0, "relaxation volume, Å³": 14.8, "atoms around the guest (x y z from it, Å)": "C -1.63 0.94 0.00; C 1.63 0.94 0.00; C 0.00 -1.88 0.00; Mo -1.55 -0.90 -1.48; Mo 1.55 -0.90 -1.48; Mo 0.00 1.79 -1.48; Mo -1.55 -0.89 1.48; Mo 1.55 -0.90 1.48; Mo 0.00 1.79 1.48; C 0.00 -1.70 -2.83; C -1.47 0.85 -2.83; C 1.47 0.85 -2.83; C 0.00 -1.70 2.83; C -1.47 0.85 2.83; C 1.47 0.85 2.83; C -2.94 -1.70 0.00; C 2.94 -1.70 0.00; C 0.00 3.40 0.00"}, "the highest saddle, in r²SCAN": {"on a hop in which": "the guest moves 1.85 Å", "guest's nearest atoms' distances, Å": {"C": [2.01], "Mo": [2.25, 2.25, 2.44, 2.44, 2.45, 2.45]}, "guest's Bader charge, e": 1.49, "guest's Bader volume, Å³": 4.2, "guest's moment, μB": 0.0, "relaxation volume, Å³": 15.1, "atoms around the guest (x y z from it, Å)": "C 1.74 -1.02 0.00; Mo -1.42 0.81 1.55; Mo -1.42 0.81 -1.55; Mo 1.78 0.74 1.48; Mo 1.78 0.74 -1.48; Mo 0.24 -1.93 1.48; Mo 0.24 -1.93 -1.48; C -1.26 2.38 0.00; C -2.70 -0.11 0.00; C 0.21 -0.13 2.79; C 0.21 -0.13 -2.79; C 1.70 2.35 0.00; C -1.20 -2.66 0.00; C 3.13 -0.19 0.00; C 1.72 -2.64 0.00"}, "path": {"about": "Energies here are r²SCAN's with the quicker settings, over form A, which is the lowest with the final ones. These hops can be repeated without end, and each round advances the guest by 2.52 Å along [1 2 0] on average.", "forms": {"A": {"energy, eV": 0.0, "form": "The guest lies off the sites, 1.68 Å from the nearest."}, "B": {"energy, eV": 1.53, "form": "The guest lies off the sites, 1.06 Å from the nearest. Empty or shared site: C (1.1 Å from the guest). An atom of C (2.1 Å from the guest) lies off the sites, 1.62 Å from an atom of C."}}, "hops": [{"from": "A", "to": "B", "in which": "an atom of C moves 1.38 Å", "top, eV": 1.57}, {"from": "B", "to": "B", "in which": "the guest moves 1.85 Å", "top, eV": 1.77}, {"from": "B", "to": "A", "in which": "an atom of C moves 1.38 Å", "top, eV": 1.57}]}, "run_times": ["r²SCAN relaxation of the perfect supercell, in our DFT code (128 atoms): 54 s on 16 vCPUs (AMD EPYC).", "r²SCAN single points at the full cutoff, on the fine mesh with a search for lower electronic states, and on the coarse mesh, in our DFT code (128 atoms): 450 s on 16 vCPUs (AMD EPYC).", "single points in PBEsol, RPBE, optB86b-vdW, in our DFT code (128 atoms): 96 s on 8 vCPUs (AMD EPYC).", "relaxations of a reference crystal or molecule in each functional, in our DFT code, 8 runs (1 to 8 atoms): 5 to 15 s each on 8 vCPUs (AMD EPYC).", "a search for forms and paths with the learned potential PET-OMat-S 1.0, which only proposes structures (129 atoms): 3,387 s on 8 vCPUs (AMD EPYC).", "a stretch of the search for the lowest path, which is many r²SCAN relaxations and elastic bands, in our DFT code (129 atoms): 157 s on one H100.", "r²SCAN single points at the full cutoff, on the fine mesh with a search for lower electronic states, and on the coarse mesh, in our DFT code, 4 runs (129 atoms): 30 to 49 s each on one H100.", "single points in PBEsol, RPBE, optB86b-vdW, in our DFT code (129 atoms): 22 s on one H100."]}